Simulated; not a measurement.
{"film": "amorphous In–Zn oxide (In:Zn = 5:1)", "defect": "an oxygen vacancy", "series": "Oxygen vacancies in amorphous In–Zn oxide (In:Zn = 5:1), from site to site", "method": "Plane-wave PAW DFT in our DFT code, at the one k-point (¼, ¼, ¼) and at the film's own fixed lattice. r²SCAN found the structures, with the middle of a smooth cutoff at 330 eV in the searches and then at 540 eV. HSE06, DD-PBE0 and HISS are single points at those structures, at 510 eV. DD-PBE0 has 1/ε∞ = 0.244 of exact exchange, by the film's calculated ε∞, and HISS is a double range-separated hybrid. An even number of electrons was relaxed without spin, and then tested for a lower magnetic state in r²SCAN, but in the hybrids only at saddles with a narrow gap. \"HSE06, relaxed\" is no single point, but has each structure converged again in HSE06. At each charge DFT relaxed starting structures about the site, and for a full shell that stayed there a learned potential proposed more. The lowest form at the site was taken, which needn't be the lowest in the cell. Where hops were searched, it then settled, step by step, into any lower minimum that it reaches with its electrons kept, either over less than 0.2 eV or, if that minimum is no hop away, by a way no higher than its lowest hop. Values are for the settled form unless they say otherwise. A vacancy lies at that O site of the perfect film which is left over when all O are matched to those by the least movement, so it can move while trapped electrons stay on some of the same metals. An ionised one often settles at another site, and its main level then includes that move. Annealing, which wasn't done, would let an ionised one find lower sites and the glass close up further about it, and so raise its levels. A hop moves an O or H by over 1.5 Å to another site, or changes what an H is bonded to. It keeps any trapped electrons at every minimum and saddle on its way, and in r²SCAN has a barrier back of at least 0.15 eV. Its barrier is r²SCAN's highest saddle over the start, with no zero-point energy or correction for images. Where it has several, those within 0.1 eV of that one were tested too, and some lower ones, as where its prefactor is large. Its rate adds the waiting time over any of them that lengthens the wait by a quarter or more in some method. An untested one may still be the slowest. A rate is along that one way, and counts no time in any minimum but the start. A hop's end may fall further. A single hop may be undone, so these aren't the activation energies of diffusion. Climbing-image nudged elastic bands (NEBs) ran towards the likeliest neighbouring minima. A saddle was sought at each hump, and any that converged was relaxed down both sides, until saddles, or NEBs with no hump, joined the two ends, or a few rounds had run. The lowest hops found are given, with each sort of end in turn. Rates are from harmonic transition-state theory with quantum modes and no thermal expansion, times Skodje and Truhlar's tunnelling factor for a parabolic barrier. A prefactor is one saddle's rate divided by exp(−barrier/kT), so it includes the zero-point energy, which the barrier leaves out. Every method's rate has r²SCAN's prefactor, in which any other mode within 15 cm⁻¹ of zero counts as 15. The modes are the whole cell's, at the lower cutoff. Structures and charges are r²SCAN's. In, Ga and Zn count as bonded to O within 2.65, 2.35 and 2.5 Å, and to H within 2.45, 2.2 and 2.25. A bond to O is broken or made if it passes that by 0.15 Å on both sides. Coordinates are in Å from the O, the vacant site, the H or the middle of two H.", "film's_making": "The film is modelled by 7 cubic, periodic and stoichiometric cells of 174 atoms, with no surface and no hydrogen of their own. A learned potential cooled each from a melt, at 30 K/ps from 1,900 to 700 K, at no pressure. Most compositions were cooled more slowly, but those like this one then tend to crystallise. 1 more of this film's cells was dropped for beginning to crystallise. r²SCAN relaxed the cells to zero pressure, though a cube keeps a shear stress of about 1 GPa, and aged them: it put a vacancy (neutral, and +2) or a proton at each O, or a hydride beside each metal atom, relaxed, undid that and relaxed again, and kept any form that was over 0.04 eV lower with no O–O or metal–metal bond. A wider search can still find lower ones. A sputtered or ALD film isn't made so, and its structure may differ.", "known_errors": "At 34 sites r²SCAN's search was repeated with twice the effort and another seed. Of their 50 lowest barriers, 37 stayed within 0.05 eV. The rest moved by a median of 24%, and three several-fold, mostly as the defect began in another form. At the full cutoff and with opposite finite differences, 12 hops' r²SCAN prefactors moved by 0.08 of a decade (root mean square; 20%), but the harmonic approximation itself wasn't tested. Converged again in cells eight times as large, in r²SCAN at the lower cutoff, 61 barriers moved by 0.10 eV (root mean square; 12% of their mean), and most where the defect rearranges the film widely. Nine more had saddles whose filled level lay over r²SCAN's conduction edge or within 0.3 eV of it, and at least four of those ionised. Even with their electrons kept at the defect, the nine fell by 25% on average (17% in HSE06 at those structures), and two by over 75%. At the same structures, 31 r²SCAN barriers differed in VASP by 0.05 eV (root mean square; 6%). Against the RPA at the same structures, 36 barriers of defects with H were on average 12% lower in r²SCAN, and 7 to 8% in HSE06 and DD-PBE0, while HISS's scattered by 12%. For 24 of bare vacancies, the root mean square difference was 5% in HSE06 and DD-PBE0, 10% in r²SCAN and 14% in HISS. ", "lab_check": "We found no measured barrier or rate that is known to be this defect's, so these values are unchecked. Models of films' anneals and transistors' drift that were built on like calculations have missed their tests against measurements.", "cell": {"atoms": "In60 Zn12 O102", "side_Å": 13.26, "film's_density_g/cm³": 6.63}, "site": "cell 7, site 89 (In4), an O that was chosen at random, apart from its cell's others", "charges": [{"charge": "+2", "start": {"vacant_O_site_in_the_perfect_film": {"its_metals_(and_how_many_O_each_has)": "In at 2.08 Å (6 O), In at 2.17 Å (6 O), In at 2.28 Å (5 O), In at 2.29 Å (6 O)", "Bader_charge_e": -1.29, "electron's_potential_energy_over_the_mean_at_O_eV": -0.2}}, "search": "20 relaxations at neighbouring places, 49 NEBs and 45 saddles", "hops": [{"hop": "the vacancy moves", "saddles_on_the_way": 3, "at_the_highest": "a rearrangement on the way", "film's_change": {"furthest_move": "O by 2.18 Å", "move_over_0.5_Å": "22 O and 7 In", "bonds_broken": "9 In–O and 3 Zn–O", "bonds_made": "10 In–O and 3 Zn–O"}, "saddle": {"its_unstable_mode_moves_most": "In", "moving_O's_metals": "In at 2.06 Å (5 O), In at 2.09 Å (5 O), In at 2.21 Å (6 O)", "atoms_within_3.5_Å_of_the_moving_O_xyz": "O 0.00 0.00 0.00; In -0.52 -1.80 -0.87; In -0.40 1.89 -0.80; In -0.80 -0.55 1.99; O -2.02 -1.78 0.80; O 1.06 -1.64 2.19; O -1.37 2.41 0.97; O 1.63 2.37 -0.84; In 2.91 0.63 -0.95; O 0.73 -1.60 -2.65; O -0.57 1.54 -2.77; O 0.10 0.79 3.26", "imaginary_wavenumber_cm⁻¹": 45}, "end": {"metals_about_the_emptied_site": "In3"}, "end_over_the_start_eV": {"r²SCAN": 0.24, "HSE06": 0.22, "DD-PBE0": 0.21, "HISS": 0.16, "HSE06, relaxed": 0.24}, "barrier_eV": {"r²SCAN": 0.77, "HSE06": 0.62, "DD-PBE0": 0.63, "HISS": 0.49, "HSE06, relaxed": 0.61}, "barrier's_range_across_methods": {"eV": 0.28, "percent_of_their_mean": 44}, "zero-point_change_eV": 0.04, "other_saddles_that_slow_it": [{"over_r²SCAN's_highest_eV": {"r²SCAN": -0.09, "HSE06": -0.22, "DD-PBE0": -0.22, "HISS": -0.39}, "imaginary_wavenumber_cm⁻¹": 30, "zero-point_change_eV": 0.09, "prefactor_THz": {"100 °C": 0.25, "250 °C": 0.39, "400 °C": 0.47}}, {"over_r²SCAN's_highest_eV": {"r²SCAN": -0.11, "HSE06": -0.19, "DD-PBE0": -0.19, "HISS": -0.27}, "imaginary_wavenumber_cm⁻¹": 24, "zero-point_change_eV": 0.07, "prefactor_THz": {"100 °C": 0.3, "250 °C": 0.43, "400 °C": 0.5}}], "rates": {"100 °C": {"prefactor_THz": 4.2, "log10_of_the_rate_per_second": {"r²SCAN": 1.9, "HSE06": 4.2, "DD-PBE0": 4.1, "HISS": 6.0, "HSE06, relaxed": 4.4}, "range_in_decades": 4.1}, "250 °C": {"prefactor_THz": 5.4, "log10_of_the_rate_per_second": {"r²SCAN": 4.8, "HSE06": 6.6, "DD-PBE0": 6.5, "HISS": 8.0, "HSE06, relaxed": 6.8}, "range_in_decades": 3.3}, "400 °C": {"prefactor_THz": 6.0, "log10_of_the_rate_per_second": {"r²SCAN": 6.3, "HSE06": 7.9, "DD-PBE0": 7.8, "HISS": 9.1, "HSE06, relaxed": 8.0}, "range_in_decades": 2.8}}, "notes": ["Its rates count the other saddles given too, while the barrier and the prefactor beside them are those of r²SCAN's highest alone. A height over it is from single points at both saddles, as the search left them, with spin tested only at a narrow gap. Relaxed HSE06 takes HSE06's."]}, {"hop": "the vacancy moves", "saddles_on_the_way": 1, "at_the_highest": "a rearrangement on the way", "film's_change": {"furthest_move": "O by 2.29 Å", "move_over_0.5_Å": "19 O and 6 In", "bonds_broken": "13 In–O and 4 Zn–O", "bonds_made": "13 In–O and 2 Zn–O"}, "saddle": {"its_unstable_mode_moves_most": "O", "moving_O's_metals": "In at 2.11 Å (5 O), In at 2.22 Å (5 O), Zn at 2.30 Å (5 O), In at 2.53 Å (5 O)", "atoms_within_3.5_Å_of_the_moving_O_xyz": "O 0.00 0.00 0.00; In 0.71 -1.76 -0.93; In 0.17 1.95 1.04; Zn -1.90 -1.00 0.83; In -1.60 1.28 -1.47; O -2.30 0.88 1.08; O -1.00 -2.63 0.07; O -0.21 2.72 -0.86; In 0.57 -0.49 3.14; O -1.03 -1.69 2.56; O 3.21 -0.13 -0.75; O -0.28 1.44 3.02; O 1.05 0.61 -3.16", "imaginary_wavenumber_cm⁻¹": 67}, "end": {"metals_about_the_emptied_site": "InZn2"}, "end_over_the_start_eV": {"r²SCAN": 0.12, "HSE06": 0.02, "DD-PBE0": 0.02, "HISS": -0.2}, "barrier_eV": {"r²SCAN": 0.87, "HSE06": 0.77, "DD-PBE0": 0.78, "HISS": 0.63, "HSE06, relaxed": 0.76}, "barrier's_range_across_methods": {"eV": 0.24, "percent_of_their_mean": 31}, "zero-point_change_eV": 0.06, "rates": {"100 °C": {"prefactor_THz": 1.5, "log10_of_the_rate_per_second": {"r²SCAN": 0.4, "HSE06": 1.7, "DD-PBE0": 1.7, "HISS": 3.6, "HSE06, relaxed": 1.9}, "range_in_decades": 3.2}, "250 °C": {"prefactor_THz": 2.0, "log10_of_the_rate_per_second": {"r²SCAN": 3.9, "HSE06": 4.9, "DD-PBE0": 4.8, "HISS": 6.2, "HSE06, relaxed": 5.0}, "range_in_decades": 2.3}, "400 °C": {"prefactor_THz": 2.4, "log10_of_the_rate_per_second": {"r²SCAN": 5.9, "HSE06": 6.6, "DD-PBE0": 6.6, "HISS": 7.6, "HSE06, relaxed": 6.7}, "range_in_decades": 1.8}}, "notes": ["At the end, relaxing in HSE06 led to another structure, with a move of 0.5 Å, so that has no value."]}, {"hop": "the vacancy moves", "saddles_on_the_way": 2, "at_the_highest": "a rearrangement on the way", "film's_change": {"furthest_move": "O by 2.08 Å", "move_over_0.5_Å": "18 O, 11 In and 2 Zn", "bonds_broken": "14 In–O and 4 Zn–O", "bonds_made": "12 In–O and 2 Zn–O"}, "saddle": {"its_unstable_mode_moves_most": "O", "moving_O's_metals": "Zn at 2.02 Å (4 O), In at 2.03 Å (5 O), In at 2.17 Å (6 O)", "atoms_within_3.5_Å_of_the_moving_O_xyz": "O 0.00 0.00 0.00; Zn 0.50 0.84 -1.77; In 1.09 0.22 1.70; In -1.46 -1.53 -0.49; O -2.73 0.13 0.18; O 0.35 -2.01 -1.85; In -1.82 1.78 1.20; O 0.18 2.50 1.35; O -1.18 0.53 -2.72; O 0.45 2.88 -1.60; In 2.57 -1.67 -1.42; O 2.01 -1.60 2.24; O -0.59 -3.35 0.50; O 3.03 0.83 1.48; O 2.15 0.07 -2.73", "imaginary_wavenumber_cm⁻¹": 78}, "end": {"metals_about_the_emptied_site": "In2Zn2"}, "end_over_the_start_eV": {"r²SCAN": 0.53, "HSE06": 0.44, "DD-PBE0": 0.44, "HISS": 0.31, "HSE06, relaxed": 0.42}, "barrier_eV": {"r²SCAN": 1.04, "HSE06": 0.76, "DD-PBE0": 0.77, "HISS": 0.43, "HSE06, relaxed": 0.76}, "barrier's_range_across_methods": {"eV": 0.61, "percent_of_their_mean": 81}, "zero-point_change_eV": 0.11, "other_saddles_that_slow_it": [{"over_r²SCAN's_highest_eV": {"r²SCAN": -0.04, "HSE06": -0.07, "DD-PBE0": -0.07, "HISS": -0.09}, "imaginary_wavenumber_cm⁻¹": 80, "zero-point_change_eV": 0.11, "prefactor_THz": {"100 °C": 0.13, "250 °C": 0.24, "400 °C": 0.31}}], "rates": {"100 °C": {"prefactor_THz": 0.16, "log10_of_the_rate_per_second": {"r²SCAN": -2.9, "HSE06": 0.9, "DD-PBE0": 0.7, "HISS": 5.4, "HSE06, relaxed": 0.9}, "range_in_decades": 8.3}, "250 °C": {"prefactor_THz": 0.27, "log10_of_the_rate_per_second": {"r²SCAN": 1.3, "HSE06": 4.1, "DD-PBE0": 3.9, "HISS": 7.2, "HSE06, relaxed": 4.1}, "range_in_decades": 6.0}, "400 °C": {"prefactor_THz": 0.34, "log10_of_the_rate_per_second": {"r²SCAN": 3.6, "HSE06": 5.8, "DD-PBE0": 5.6, "HISS": 8.2, "HSE06, relaxed": 5.7}, "range_in_decades": 4.6}}, "notes": ["Its rates count the other saddle given too, while the barrier and the prefactor beside them are those of r²SCAN's highest alone. A height over it is from single points at both saddles, as the search left them, with spin tested only at a narrow gap. Relaxed HSE06 takes HSE06's."]}]}], "note_on_the_runs": "A run of rough relaxations has up to four, with the time of all and the steps of the longest.", "run_times": ["rough r²SCAN relaxations of a search, in our DFT code, 7 runs (173 atoms): 114 to 541 s each on 8 vCPUs (AMD EPYC).", "rough r²SCAN bands, with their saddles and descents, in our DFT code, 49 runs (173 atoms): 137 to 1,479 s each on 8 vCPUs (AMD EPYC, Intel Xeon).", "r²SCAN saddle search and single point, in our DFT code, 3 runs (173 atoms): 202 to 225 s each on 8 vCPUs (AMD EPYC).", "single points in HSE06, DD-PBE0, HISS, with the search for lower states, in our DFT code, 6 runs (173 atoms): 37 to 42 s each on one H200.", "HSE06 saddle search and single point, in our DFT code, 3 runs (173 atoms): 29 to 40 s each on one H200.", "r²SCAN relaxation and single point, in our DFT code, 3 runs (173 atoms): 167 to 318 s each on 8 vCPUs (AMD EPYC, Intel Xeon).", "HSE06 relaxation and single point, in our DFT code, 3 runs (173 atoms): 20 to 22 s each on one H200.", "the whole cell's rough r²SCAN force constants, by finite differences, in our DFT code, 4 runs (173 atoms): 165 to 204 s each on one H200.", "the whole cell's rough r²SCAN force constants, by finite differences, in our DFT code, 3 runs (173 atoms): 184 to 206 s each on one H100.", "single points in r²SCAN, HSE06, DD-PBE0, HISS, with the search for lower states, in our DFT code, 7 runs (173 atoms): 40 to 99 s each on one H100."]}